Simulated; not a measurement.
{"material": "amorphous Ga₁₀Ge₅Sb₅Te₈₀", "family": "chalcogenide glasses", "design": {"Ge": 5, "As": 0, "Sb": 5, "Si": 0, "Ga": 10, "chalcogens": {"Te": 100}}, "nominal_atomic_percent": {"Ga": 10, "Ge": 5, "Sb": 5, "Te": 80.0}, "method": "One small cell of this glass, which a learned potential quenched from the melt. r²SCAN-D3 in the DFT code relaxed the atoms without spin, in a cell whose volume the potential had set, and HSE06 was run on the result. A gap lies between a cell's highest filled and lowest empty levels at Γ. The gap without tail states leaves about four orbitals per hundred atoms out of each band. The formation energy is from the elements' crystals, with no correction. The quench is many orders of magnitude faster than any real melt's, and the glass has no hydrogen or pores, so a deposited film may be denser or lighter. This composition may crystallise or unmix when it is really melted. In tests r²SCAN-D3 lowered the potential's resting cells by 20 to 75 meV/atom, so the potential's structures are approximate.", "check_against_measurements": "None of these values has been checked against measurements.", "atoms_in_the_cell": {"Ga": 8, "Ge": 4, "Sb": 4, "Te": 64}, "shows_crystalline_order": false, "formation_energy_ev_per_atom": -0.019, "r2scan_gap_ev": 0.432, "r2scan_gap_without_tail_states_ev": 0.944, "hse06_gap_ev": 0.687, "hse06_gap_without_tail_states_ev": 1.267, "relaxation": {"converged": true, "steps": 33, "energy_change_ev": -3.093, "largest_force_left_ev_per_angstrom": 0.058}, "structure_from_the_learned_potential": {"cubic_cell_side_angstrom": 14.128, "positions_angstrom": {"Ga": [[13.089, 8.436, 2.726], [6.439, 8.738, 5.377], [11.021, 5.067, 7.168], [7.211, 13.446, 5.301], [13.736, 2.468, 8.093], [7.793, 9.776, 12.756], [1.794, 1.865, 11.378], [10.167, 1.719, 6.709]], "Ge": [[5.105, 6.994, 13.167], [1.643, 8.369, 13.413], [13.024, 5.773, 0.336], [1.82, 12.952, 2.379]], "Sb": [[4.72, 4.979, 4.299], [12.388, 13.441, 0.338], [11.895, 2.46, 3.509], [9.382, 12.97, 11.184]], "Te": [[0.265, 2.309, 13.475], [3.462, 2.839, 7.82], [4.299, 3.548, 1.681], [3.808, 8.946, 5.589], [10.042, 1.195, 1.476], [5.553, 9.069, 11.615], [5.694, 2.646, 5.579], [4.352, 0.566, 14.045], [4.623, 12.334, 12.577], [9.649, 7.221, 7.849], [4.749, 12.493, 5.377], [12.424, 10.407, 8.328], [0.862, 9.755, 7.439], [8.314, 6.074, 10.379], [13.347, 6.075, 6.607], [8.234, 1.618, 11.71], [10.28, 6.992, 12.155], [12.151, 13.372, 11.669], [9.903, 12.801, 8.354], [1.434, 10.004, 11.389], [1.687, 13.636, 10.263], [0.925, 1.272, 2.469], [8.105, 12.075, 14.125], [8.545, 7.888, 0.271], [11.174, 9.008, 6.219], [2.715, 6.113, 12.591], [3.13, 9.669, 1.009], [12.756, 10.893, 3.671], [7.348, 1.391, 3.647], [1.718, 8.041, 9.473], [7.372, 10.035, 3.262], [0.868, 11.973, 0.172], [4.441, 13.046, 2.611], [5.573, 3.825, 9.304], [0.144, 3.544, 5.701], [9.804, 3.836, 5.12], [9.613, 10.036, 10.864], [3.338, 6.432, 6.728], [11.703, 0.219, 5.22], [10.74, 5.163, 1.478], [4.291, 2.425, 11.958], [11.23, 2.985, 8.866], [5.079, 7.779, 1.56], [10.893, 7.171, 3.465], [7.911, 0.559, 7.613], [5.057, 11.248, 8.479], [2.015, 1.383, 5.018], [13.345, 4.683, 12.067], [13.145, 8.422, 0.047], [10.231, 2.717, 13.244], [0.745, 4.944, 2.01], [7.262, 9.703, 7.73], [5.996, 13.18, 10.312], [1.126, 7.203, 3.517], [5.565, 6.486, 8.511], [1.323, 3.845, 9.61], [1.153, 11.548, 4.486], [14.12, 14.016, 8.147], [6.816, 4.991, 12.788], [10.636, 11.211, 0.798], [6.983, 3.757, 1.294], [7.184, 6.318, 4.606], [9.056, 11.797, 4.493], [12.578, 6.894, 10.363]]}}, "structure_relaxed_by_dft": {"cubic_cell_side_angstrom": 14.128, "positions_angstrom": {"Ga": [[13.075, 8.417, 2.493], [6.593, 9.033, 5.645], [11.098, 5.26, 7.067], [7.351, 13.524, 5.3], [13.632, 2.667, 8.023], [7.665, 9.729, 12.707], [1.942, 1.735, 11.139], [10.039, 1.981, 6.725]], "Ge": [[5.105, 6.937, 13.046], [1.791, 8.374, 13.32], [13.276, 5.465, 0.413], [1.931, 12.619, 2.525]], "Sb": [[4.79, 5.375, 4.225], [12.372, 13.171, 0.169], [11.893, 2.546, 3.641], [9.378, 12.897, 11.25]], "Te": [[0.461, 1.829, 13.327], [3.663, 3.155, 7.713], [4.558, 3.766, 1.341], [3.958, 9.163, 5.712], [9.841, 0.798, 1.96], [5.469, 8.951, 11.45], [4.961, 2.662, 5.106], [4.535, 1.176, 0.106], [4.96, 12.368, 12.858], [9.48, 7.019, 8.098], [4.818, 12.638, 5.293], [12.255, 10.429, 8.135], [0.63, 9.74, 7.359], [8.557, 5.389, 10.935], [13.442, 6.115, 6.387], [8.491, 1.502, 11.845], [10.193, 7.314, 12.358], [12.127, 13.45, 11.474], [10.031, 13.199, 8.444], [1.433, 9.975, 11.277], [1.855, 13.657, 9.692], [1.174, 0.798, 3.549], [7.644, 12.042, 13.961], [8.412, 7.919, 0.305], [10.404, 9.149, 6.544], [2.684, 6.022, 12.624], [3.366, 9.763, 0.806], [12.66, 10.924, 3.045], [7.356, 1.51, 3.459], [1.091, 7.761, 9.626], [7.496, 10.103, 3.389], [1.139, 12.407, 14.125], [4.597, 12.582, 2.433], [5.612, 4.469, 9.209], [0.043, 3.601, 5.61], [9.828, 3.99, 5.009], [9.626, 9.675, 10.945], [3.389, 6.493, 6.498], [11.586, 0.333, 5.443], [10.813, 5.149, 1.315], [4.424, 2.32, 11.732], [11.164, 3.201, 8.804], [5.198, 7.805, 1.423], [10.941, 7.144, 3.24], [7.888, 0.683, 7.629], [4.846, 11.284, 8.491], [1.879, 0.158, 6.176], [13.372, 4.157, 12.295], [13.309, 8.054, 13.944], [10.386, 2.163, 13.672], [0.856, 4.907, 2.282], [7.433, 10.429, 7.724], [5.391, 13.395, 10.275], [1.31, 7.579, 3.234], [5.061, 7.171, 8.71], [1.309, 3.779, 9.575], [1.124, 10.738, 4.231], [13.77, 14.123, 7.986], [6.776, 4.818, 12.998], [10.718, 10.98, 0.516], [7.29, 3.934, 1.732], [7.201, 6.521, 5.032], [9.204, 12.024, 4.29], [12.691, 6.996, 10.108]]}}, "run_times": ["a learned potential's quench at 0.5 K/ps in LAMMPS, 4 melts to a run, 4 runs (400 atoms): 4,066 to 5,079 s each on 4 vCPUs (Intel Xeon).", "a learned potential's quench of 6 small cells in LAMMPS (80 atoms): 206 s on 4 vCPUs (AMD EPYC).", "r²SCAN-D3 relaxation, 6 runs (80 atoms): 283 to 1,072 s each on 16 vCPUs (AMD EPYC, Intel Xeon).", "r²SCAN-D3 single point, 6 runs (80 atoms): 10 to 24 s each on 16 vCPUs (AMD EPYC, Intel Xeon).", "HSE06 single point, 6 runs (80 atoms): 31 to 56 s each on 16 vCPUs (AMD EPYC, Intel Xeon)."]}